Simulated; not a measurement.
{"formula": "Li6OCl4", "space_group": "R-3c", "property": "band gap", "method": {"name": "HSE06, without phonons or spin–orbit coupling, but for the values that name the coupling", "program": "dft", "known_error": "In our tests on crystals other than halides to which it gave 4 to 6 eV, HSE06 missed 14 measured band gaps by 0.4 eV on average, nearly always too narrow, and 28 edges of absorption by as much, either way."}, "notes": ["Coordinates of k are in the reciprocal axes of the conventional cell."], "values": {"band_gap_eV": 5.76, "gap_type": "indirect, but nearly direct", "valence_top_at": "zone-boundary point k = (0, 0.5, 1)", "conduction_bottom_at": "Γ", "least_direct_gap_eV": 5.78, "least_direct_gap_at": "Γ", "band_gap_with_spin_orbit_eV": 5.76}, "structure": {"cell": {"a": 9.797, "c": 12.017}, "sites": [["Li", "36f", 0.0339, 0.1701, 0.4075], ["O", "6b", 0, 0, 0], ["Cl", "6a", 0, 0, 0.25], ["Cl", "18e", 0.3534, 0, 0.25]], "relaxed_in": "r²SCAN", "starting_structure": "a guess, made by putting other elements into another crystal's structure, and relaxing or resizing it with learned potentials"}, "ground_state": {"method": "r²SCAN", "program": "dft", "energy_above_hull_meV_per_atom": 48, "band_gap_eV": 4.97, "magnetic_order": "none"}, "notes_on_the_results": {"notes": ["Spin–orbit coupling doesn't change the gap in r²SCAN on this structure, and so is taken not to change HSE06's."]}, "run_times": {"this_property": ["HSE06 single point with band energies (22 atoms, 3×3×3 k-mesh, bands at 3 k-points): 10 s on 16 vCPUs (AMD EPYC).", "r²SCAN+SOC single point with band energies (22 atoms, 32 k-points, with a search for the band edges over many further k-points): 20 s on 16 vCPUs (Intel Xeon).", "Together these used 8.0 vCPU-minutes.", "Of these, the runs added for a study of the band edges with spin–orbit coupling (methods run: r²SCAN+SOC) used 5.3 vCPU-minutes.", "A calculation may also rest on runs that weren't added for it."]}}